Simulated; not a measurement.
{"material": "P6₃/mmc Zr₂InN(0001) on R-3m Bi₂Te₃(0001)", "family": "metals on semiconductors and insulators", "design": {"substrate": "Bi2Te3", "film": "Zr2InN", "fit": 1}, "method": "One abrupt interface between two stoichiometric slabs in vacuum, at 0 K, with the film strained to the substrate. Indices are on the axes of each space group's standard setting. Each crystal was relaxed beforehand in r²SCAN+rVV10 in VASP. The learned potential PET-MAD ranked its faces and endings, and with D3 chose the arrangement, and but for magnetic metals and some other magnets set the film's thinning and inner displacements and each slab's far face, which DFT holds as they are. r²SCAN+rVV10 in our DFT code (PAW, 480 eV, dipole correction) relaxed up to 6 Å on each side of the interface, and the same atoms of each slab alone, for up to three pairs of endings. The values are those of the pair with the highest work of separation less the cost of its two cuts, which is the potential's less what the bare slabs gain in DFT. Band edges are those of the unstrained bulk crystals in HSE06, plus any spin–orbit shift, lined up by the atoms' potentials in each slab's middle, and followed to the interface along any field there. The spin–orbit shifts of Bi₂Te₃ are HSE06's own, on that build. They're how far the whole zone's edges move, against the mean potential, when the coupling is turned on.", "check_against_measurements": {"summary": "The barriers were compared with published measurements on 249 pairs, whatever face was measured and with a pair's two barriers related by its measured gap, and were 0.45 eV off for electrons and 0.53 for holes (root mean square), with the largest misses on wide gaps. Their differences between two substrates under one metal beat predicting none, though for electrons only narrowly without the gaps of over 5 eV, but those between two metals on one substrate didn't: they were 0.44 eV off against 0.38, though 70% of those measured at 0.2 eV or more had the right sign. The works were compared with those of 62 pairs, mostly from liquid drops on ceramics or glass and then raised by 28% (the median by which the solid metals' calculated surface energies exceed their liquids' measured surface tensions), and were 0.76 J/m² too high on average, most of all on nitrides, SiC and diamond, and their differences were worse than predicting none (1.04 against 0.54 J/m²). The dipole is unchecked. Where two metals' barriers were calculated to differ by 0.65 eV or more, the measured difference was typically a third of that, so a ranking of metals is the calculation's, and may not hold in real contacts. The 25 electron barriers that were calculated at 0.6 eV or less, with 1.5 eV or more for holes, were 0.5 eV too low on average. About a fifth of the library was added after this comparison: most of its magnets, ordered alloys and semimetals, every crystal of over 24 atoms, and those with Pr, Nd or a noble gas. Eleven electron barriers with those metals, seven of them Cr's, were then 0.77 eV off, or 0.43 without Cr on BN, which was 2.2 eV too low. Three more were stopped unfinished.", "properties": {"electron barrier": {"bar": "missed, with an error in a change of substrate of 0.63 eV, against a bar of 0.40 and 1.31 for predicting no change", "least_change_taken_as_resolved": "0.65 eV"}, "hole barrier": {"bar": "missed, with an error in a change of substrate of 0.80 eV, against a bar of 0.40 and 1.71 for predicting no change", "least_change_taken_as_resolved": "0.8 eV"}}, "failed": {"a barrier's change between two metals on one substrate": "an error of 0.44 eV, against a bar of 0.40 and 0.38 for predicting no change", "work of separation": "an error in a change of 1.04 J/m², against a bar of 0.45 and 0.54 for predicting no change"}}, "known_limit": "Against measurements of liquid metals on crystals with a gap, this method's works of separation did worse than predicting no change. They are those of ideal, clean faces, and can be many times the measured ones, above all on diamond, SiC and nitrides. Our DFT code often warns that a k-mesh, which is shifted off Γ, lacks the crystal's symmetry. For 107 bulk crystals with that warning, the HSE06 gaps were within 0.1 eV of VASP's. Its effect on the slabs is untested.", "warnings": ["Nothing tests how far the two crystals would react in time, or whether this interface could be grown. Other faces, endings or oxygen contents can give very different values."], "caution": "Some of these results are doubtful; see the notes after them.", "substrate": {"formula": "Bi2Te3", "space_group": "R-3m", "lattice_lengths_A": [4.393, 4.393, 31.582], "face": "(0001)", "cells_in_the_ending": 1, "outer_planes_before_relaxing": "Te, Bi at 1.7 Å", "on_the_relaxed_bare_face": "each element's outermost atom lies at a depth of 0.0 Å for Te and 1.7 Å for Bi", "hse06_gap_eV": 0.08, "r2scan_rvv10_gap_without_spin_orbit_coupling_eV": 0.72, "spin_orbit_coupling_included": true, "bare_ionisation_energy_eV": 5.3, "bare_electron_affinity_eV": 5.21}, "film": {"formula": "Zr2InN", "space_group": "P6_3/mmc", "lattice_lengths_A": [3.285, 3.285, 14.876], "face": "(0001)", "cells_in_the_ending": 1, "outer_planes_before_relaxing": "Zr, N at 1.3 Å, Zr at 2.5 Å", "on_the_relaxed_bare_face": "each element's outermost atom lies at a depth of 0.0 Å for Zr, 1.2 Å for N and 4.9 Å for In", "note": "The lattice lengths are the unstrained crystal's, and the bare levels the strained film's.", "bare_work_function_eV": 4.61}, "fit": "7 cells of Zr₂InN(0001) on 4 of Bi₂Te₃(0001), with [1-540] along [1-210], in 66.9 Å² and 116 atoms; the film is strained by +1.1% and +1.1% in the plane and −0.9% along its normal", "values": {"electron_barrier_eV": null, "hole_barrier_eV": null, "work_of_separation_J_per_m2": 2.22, "shortest_distance_across_A": 2.76, "interface_dipole_eV": null}, "standard_errors": {"electron_barrier_eV": null, "hole_barrier_eV": null, "interface_dipole_eV": null}, "definitions": {"electron_barrier_eV": "The substrate's conduction edge less the Fermi level.", "hole_barrier_eV": "The Fermi level less the substrate's valence edge.", "work_of_separation_J_per_m2": "The energy to part the interface into two relaxed slabs, with the film still strained.", "shortest_distance_across_A": "The shortest distance between an atom of the substrate and one of the film.", "interface_dipole_eV": "How far joining raises the film's levels against the substrate's, from where a common vacuum level puts them.", "standard_errors": "Rough allowances for tied endings, a field in a slab, charge in r²SCAN's bands or a semimetal's gap on the k-mesh. They aren't statistical, and leave out the method's own error."}, "search": ["the learned potential PET-MAD, with D3's dispersion, relaxed 32 placings of 2 pairs of endings, and has a work of separation of 2.23 J/m² for this one", "Bi₂Te₃ ends, before relaxing and in one cell of its face, in Te, Bi at 1.7 Å", "Zr₂InN ends, before relaxing and in one cell of its face, in Zr, N at 1.3 Å, Zr at 2.5 Å"], "other_endings": [], "bonding": "shortest distance across 2.76 Å (Zr–Te, the film's atom first); contacts within 1.17 times their covalent radii and 0.7 Å of both atoms' shortest: Zr–Te 17.9 per nm² at 2.76–3.08 Å", "structure": {"cell_A": [[8.786, 0.0, 0.0], [-4.393, 7.609, 0.0], [0.0, 0.0, 57.6]], "symbols": "Te Bi Te Bi Te Te Bi Te Bi Te Te Bi Te Bi Te Te Bi Te Bi Te Te Bi Te Bi Te Te Bi Te Bi Te Te Bi Te Bi Te Te Bi Te Bi Te Te Bi Te Bi Te Te Bi Te Bi Te Te Bi Te Bi Te Te Bi Te Bi Te In Zr N Zr In Zr N Zr In Zr N Zr In Zr N Zr In Zr N Zr In Zr N Zr In Zr N Zr In Zr N Zr In Zr N Zr In Zr N Zr In Zr N Zr In Zr N Zr In Zr N Zr In Zr N Zr", "substrate_atoms": 60, "positions_from_the_learned_potential_A": [[0.01, 0.0, 6.57], [2.2, 1.27, 8.28], [0.0, 2.54, 10.34], [0.0, 0.0, 12.38], [2.2, 1.27, 14.1], [0.0, 2.54, 17.11], [2.2, 3.8, 18.83], [2.2, 1.27, 20.87], [0.0, 2.54, 22.91], [2.2, 3.8, 24.63], [2.2, 1.27, 27.64], [-0.0, 2.54, 29.36], [4.38, 7.58, 31.56], [2.28, 0.22, 33.52], [-0.34, 2.84, 36.57], [-2.19, 3.81, 6.57], [0.01, 5.08, 8.28], [-2.19, 6.34, 10.34], [-2.2, 3.8, 12.38], [-0.0, 5.07, 14.1], [-2.2, 6.34, 17.11], [-0.0, 7.61, 18.83], [-0.0, 5.07, 20.87], [-2.2, 6.34, 22.91], [-0.0, 7.61, 24.63], [0.0, 5.07, 27.64], [-2.2, 6.34, 29.36], [-2.18, 3.81, 31.27], [-1.61, 4.84, 33.96], [4.47, 6.04, 36.47], [4.4, 0.0, 6.57], [6.6, 1.27, 8.28], [4.4, 2.54, 10.34], [4.39, 0.0, 12.38], [6.59, 1.27, 14.1], [4.39, 2.54, 17.11], [6.59, 3.8, 18.83], [6.59, 1.27, 20.87], [4.39, 2.54, 22.91], [6.59, 3.8, 24.63], [6.59, 1.27, 27.64], [4.39, 2.54, 29.36], [4.4, 0.14, 31.45], [6.51, 0.04, 33.56], [3.6, 2.41, 36.5], [2.2, 3.81, 6.57], [4.4, 5.08, 8.28], [2.2, 6.34, 10.34], [2.2, 3.8, 12.38], [4.39, 5.07, 14.1], [2.2, 6.34, 17.11], [4.39, 7.61, 18.83], [4.39, 5.07, 20.87], [2.2, 6.34, 22.91], [4.39, 7.61, 24.63], [4.39, 5.07, 27.64], [2.2, 6.34, 29.36], [2.17, 3.78, 31.25], [1.52, 4.68, 33.94], [0.48, 6.57, 36.57], [2.34, 1.02, 51.03], [1.71, 2.85, 48.55], [3.6, 2.49, 47.34], [2.34, 1.04, 46.09], [1.71, 2.85, 43.64], [2.34, 1.04, 41.22], [3.61, 2.51, 40.0], [1.73, 2.81, 38.7], [-0.17, 3.19, 51.03], [-0.8, 5.02, 48.55], [1.09, 4.66, 47.34], [-0.17, 3.21, 46.09], [-0.8, 5.02, 43.64], [-0.16, 3.21, 41.21], [1.07, 4.66, 39.91], [-0.76, 4.98, 38.69], [3.6, 7.54, 51.03], [7.36, 1.76, 48.55], [0.46, 1.4, 47.34], [3.6, 7.56, 46.09], [7.36, 1.76, 43.64], [3.59, 7.54, 41.23], [0.45, 1.41, 39.99], [7.34, 1.73, 38.85], [-2.68, 5.37, 51.03], [-3.31, 7.2, 48.55], [-1.42, 6.83, 47.34], [-2.68, 5.39, 46.09], [-3.31, 7.2, 43.64], [-2.66, 5.35, 41.2], [-1.41, 6.81, 39.96], [-3.3, 7.21, 38.81], [5.48, 2.11, 51.03], [4.85, 3.93, 48.55], [-2.05, 3.57, 47.34], [5.48, 2.12, 46.09], [4.85, 3.94, 43.64], [5.47, 2.12, 41.21], [6.72, 3.56, 39.95], [4.82, 3.94, 38.67], [0.46, 6.46, 51.03], [4.22, 0.67, 48.55], [6.11, 0.31, 47.34], [0.46, 6.47, 46.09], [4.22, 0.68, 43.64], [0.45, 6.45, 41.2], [6.08, 0.26, 40.0], [4.21, 0.69, 38.75], [2.97, 4.28, 51.03], [2.34, 6.11, 48.55], [4.22, 5.75, 47.34], [2.97, 4.3, 46.09], [2.34, 6.11, 43.64], [2.95, 4.3, 41.19], [4.26, 5.74, 40.0], [2.38, 6.12, 38.71]], "relaxed_positions_A": [[0.01, 0.0, 6.57], [2.2, 1.27, 8.28], [0.0, 2.54, 10.34], [0.0, 0.0, 12.38], [2.2, 1.27, 14.1], [0.0, 2.54, 17.11], [2.2, 3.8, 18.83], [2.2, 1.27, 20.87], [0.0, 2.54, 22.91], [2.2, 3.8, 24.63], [2.2, 1.27, 27.64], [0.0, 2.54, 29.36], [4.38, 7.55, 31.56], [2.35, 0.23, 33.6], [-0.31, 2.79, 36.53], [-2.19, 3.81, 6.57], [0.01, 5.08, 8.28], [-2.19, 6.34, 10.34], [-2.2, 3.8, 12.38], [0.0, 5.07, 14.1], [-2.2, 6.34, 17.11], [0.0, 7.61, 18.83], [0.0, 5.07, 20.87], [-2.2, 6.34, 22.91], [0.0, 7.61, 24.63], [0.0, 5.07, 27.64], [-2.2, 6.34, 29.36], [-2.16, 3.82, 31.3], [-1.55, 4.84, 33.98], [4.48, 6.03, 36.44], [4.4, 0.0, 6.57], [6.6, 1.27, 8.28], [4.4, 2.54, 10.34], [4.39, 0.0, 12.38], [6.59, 1.27, 14.1], [4.39, 2.54, 17.11], [6.59, 3.8, 18.83], [6.59, 1.27, 20.87], [4.39, 2.54, 22.91], [6.59, 3.8, 24.63], [6.59, 1.27, 27.64], [4.39, 2.54, 29.36], [4.4, 0.15, 31.49], [6.53, 0.09, 33.58], [3.57, 2.38, 36.49], [2.2, 3.81, 6.57], [4.4, 5.08, 8.28], [2.2, 6.34, 10.34], [2.2, 3.8, 12.38], [4.39, 5.07, 14.1], [2.2, 6.34, 17.11], [4.39, 7.61, 18.83], [4.39, 5.07, 20.87], [2.2, 6.34, 22.91], [4.39, 7.61, 24.63], [4.39, 5.07, 27.64], [2.2, 6.34, 29.36], [2.18, 3.79, 31.26], [1.57, 4.71, 33.95], [0.5, 6.56, 36.54], [2.35, 0.99, 51.01], [1.71, 2.81, 48.53], [3.6, 2.45, 47.33], [2.34, 1.0, 46.07], [1.71, 2.81, 43.62], [2.34, 1.01, 41.18], [3.61, 2.48, 39.99], [1.72, 2.81, 38.71], [-0.17, 3.16, 51.01], [-0.8, 4.99, 48.53], [1.09, 4.63, 47.33], [-0.17, 3.18, 46.07], [-0.8, 4.99, 43.62], [-0.16, 3.19, 41.17], [1.07, 4.64, 39.91], [-0.78, 4.97, 38.66], [3.6, 7.51, 51.01], [7.36, 1.73, 48.53], [0.46, 1.36, 47.33], [3.6, 7.53, 46.07], [7.36, 1.73, 43.62], [3.6, 7.52, 41.2], [0.44, 1.39, 39.97], [7.33, 1.72, 38.8], [-2.68, 5.33, 51.01], [-3.31, 7.16, 48.53], [-1.42, 6.8, 47.33], [-2.68, 5.35, 46.07], [-3.31, 7.16, 43.62], [-2.66, 5.33, 41.16], [-1.42, 6.79, 39.95], [-3.3, 7.2, 38.78], [5.48, 2.07, 51.01], [4.85, 3.9, 48.53], [-2.05, 3.54, 47.33], [5.48, 2.09, 46.07], [4.85, 3.9, 43.62], [5.47, 2.1, 41.18], [6.72, 3.52, 39.94], [4.83, 3.93, 38.64], [0.46, 6.42, 51.01], [4.22, 0.64, 48.53], [6.11, 0.28, 47.33], [0.46, 6.44, 46.07], [4.22, 0.64, 43.62], [0.45, 6.44, 41.14], [6.08, 0.25, 39.98], [4.21, 0.66, 38.71], [2.97, 4.25, 51.01], [2.34, 6.07, 48.53], [4.23, 5.71, 47.33], [2.97, 4.26, 46.07], [2.34, 6.08, 43.62], [2.97, 4.27, 41.16], [4.26, 5.73, 39.97], [2.39, 6.1, 38.71]], "largest_force_eV_per_A": 0.068}, "notes_on_the_results": {"warnings": ["Spin–orbit coupling may close or invert Bi₂Te₃'s gap, so its edges may be out by a few tenths of an eV.", "The joined cell has rearranged, moving an atom of Bi in Bi₂Te₃ by 2.9 Å, and another search could end elsewhere.", "The crystals have begun to react or mix, and the values include that. These atoms have lost at least half of their shortest bonds to their own crystal, and are bonded to the other: 2 Te of Bi₂Te₃ (from Bi to Zr).", "The comparison with measurements had no search of the whole zone, and took every spin–orbit shift from r²SCAN, so it doesn't test how the edges of Bi₂Te₃ are found here."], "why_null": "Values of electron_barrier_eV, hole_barrier_eV and interface_dipole_eV that aren't known to be sound are left out."}, "run_times": ["structure search with the learned potential PET-MAD and D3 (116 atoms): 200 s on 16 vCPUs (AMD EPYC).", "r²SCAN+rVV10 potentials and edges of a bulk crystal in our DFT code (5 atoms): 7 s on 16 vCPUs (AMD EPYC).", "HSE06 band edges of a bulk crystal in our DFT code (5 atoms): 10 s on 16 vCPUs (AMD EPYC).", "r²SCAN+rVV10 relaxation of a slab in our DFT code, 3 runs (56 to 116 atoms): 41 to 268 s each on 16 vCPUs (Intel Xeon).", "r²SCAN+rVV10 single point of a slab in our DFT code, 3 runs (56 to 116 atoms): 46 to 450 s each on 16 vCPUs (AMD EPYC, Intel Xeon).", "HSE06 band edges of Bi₂Te₃, at listed points and over the zone, in our DFT code (5 atoms): 14 s on 16 vCPUs (AMD EPYC).", "HSE06 band edges of Bi₂Te₃ over the zone, without and with spin–orbit coupling, each started from r²SCAN, in our DFT code (5 atoms): 174 s on 16 vCPUs (Intel Xeon)."]}